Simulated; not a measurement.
{"material": "P4/nmm LaOF(101) on R-3m RbHoS₂(0001)", "family": "junctions of semiconductors and insulators", "design": {"substrate": "RbHoS2", "film": "LaOF", "fit": 1}, "method": "One abrupt interface between two stoichiometric slabs in vacuum, at 0 K, with the film strained to the substrate. Indices are on the axes of each space group's standard setting. Each crystal was relaxed beforehand in r²SCAN+rVV10 in VASP. The learned potential PET-MAD ranked its faces and endings, and with D3 chose the arrangement, and but for magnetic metals and some other magnets set the film's thinning and inner displacements and each slab's far face, which DFT holds as they are. r²SCAN+rVV10 in our DFT code (PAW, 480 eV, dipole correction) relaxed up to 6 Å on each side of the interface, and the same atoms of each slab alone, for up to three pairs of endings. The values are those of the pair with the highest work of separation less the cost of its two cuts, which is the potential's less what the bare slabs gain in DFT. Band edges are those of the unstrained bulk crystals in HSE06, plus any spin–orbit shift from r²SCAN in VASP, lined up by the atoms' potentials in each slab's middle, and followed to the interface along any field there.", "check_against_measurements": {"summary": "The valence offsets were compared with published measurements on 103 pairs, whatever face was measured, and the conduction offsets on 40, many of them derived from measured gaps. They were 0.91 and 0.93 eV off (root mean square). Half of the valence offsets were within 0.38 eV, but 19 missed by over 1 eV, and the worst by 3.9 eV. Sorted afterwards, those with a face that is said to be made neutral by a partly filled plane, or with a warning of a field, did no better than predicting no change, and those with a gap of over 6 eV were about 1.2 eV off. The work and the dipole are unchecked. About a fifth of the library was added after this comparison: most of its magnets, ordered alloys and semimetals, every crystal of over 24 atoms, and those with Pr, Nd or a noble gas.", "properties": {"valence offset": {"bar": "missed, with a mean error in a change of 0.92 eV, against a bar of 0.35 and 1.76 for predicting no change", "least_change_taken_as_resolved": "0.95 eV"}, "conduction offset": {"bar": "missed, with a mean error in a change of 0.70 eV, against a bar of 0.35 and 1.42 for predicting no change", "least_change_taken_as_resolved": "0.95 eV"}}}, "known_limit": "Where our DFT code holds a lanthanide's 4f shell in the core, it uses pslibrary's PAW files with an added f projector. That projector was set by agreement with VASP, so a repeat in VASP isn't wholly independent.", "warnings": ["The 4f electrons of Ho are held in the core, as for a trivalent atom, by pslibrary's PAW files with an added f projector that was set by agreement with VASP.", "Nothing tests how far the two crystals would react in time, or whether this interface could be grown. Other faces, endings or oxygen contents can give very different values."], "caution": "Some of these results are doubtful; see the notes after them.", "substrate": {"formula": "RbHoS2", "space_group": "R-3m", "lattice_lengths_A": [4.022, 4.022, 22.815], "face": "(0001)", "cells_in_the_ending": 2, "outer_planes_before_relaxing": "Rb, S₂ at 2.3 Å", "on_the_relaxed_bare_face": "each element's outermost atom lies at a depth of 0.0 Å for Rb, 2.0 Å for S and 3.5 Å for Ho", "hse06_gap_eV": 3.16, "r2scan_rvv10_gap_without_spin_orbit_coupling_eV": 2.62, "spin_orbit_coupling_included": true, "bare_ionisation_energy_eV": 2.1, "bare_electron_affinity_eV": -1.06}, "film": {"formula": "LaOF", "space_group": "P4/nmm", "lattice_lengths_A": [4.059, 4.059, 5.797], "face": "(101)", "cells_in_the_ending": 1, "outer_planes_before_relaxing": "OF, La₂ at 0.8 Å, OF at 1.7 Å", "on_the_relaxed_bare_face": "each element's outermost atom lies at a depth of 0.0 Å for O, 0.0 Å for F and 0.7 Å for La", "note": "The lattice lengths are the unstrained crystal's, and the bare levels the strained film's.", "hse06_gap_eV": 6.39, "r2scan_rvv10_gap_without_spin_orbit_coupling_eV": 5.02, "spin_orbit_coupling_included": true, "bare_ionisation_energy_eV": 6.8, "bare_electron_affinity_eV": 0.4}, "fit": "1 cell of LaOF(101) on 2 of RbHoS₂(0001), with [010] along [11-20], in 28.0 Å² and 60 atoms; the film is strained by −0.9% and −1.6% in the plane and +1.4% along its normal", "values": {"valence_offset_eV": -4.09, "conduction_offset_eV": -0.86, "work_of_separation_J_per_m2": 0.23, "shortest_distance_across_A": 3.08, "interface_dipole_eV": 0.6, "alignment": "staggered (type II), with the lower conduction edge in LaOF and the higher valence edge in RbHoS₂"}, "standard_errors": {}, "definitions": {"valence_offset_eV": "The film's valence edge less the substrate's.", "conduction_offset_eV": "The film's conduction edge less the substrate's.", "work_of_separation_J_per_m2": "The energy to part the interface into two relaxed slabs, with the film still strained.", "shortest_distance_across_A": "The shortest distance between an atom of the substrate and one of the film.", "interface_dipole_eV": "How far joining raises the film's levels against the substrate's, from where a common vacuum level puts them."}, "search": ["the learned potential PET-MAD, with D3's dispersion, relaxed 32 placings, and has a work of separation of 0.33 J/m² for this one", "RbHoS₂(0001) is made neutral by a partly filled outer plane, and ends, before relaxing and in 2 cells of its face, in Rb, S₂ at 2.3 Å", "LaOF ends, before relaxing and in one cell of its face, in OF, La₂ at 0.8 Å, OF at 1.7 Å", "the potential has no spin, and was given Y in place of Ho"], "other_endings": [], "bonding": "shortest distance across 3.08 Å (F–Rb, the film's atom first); contacts within 1.17 times their covalent radii and 0.7 Å of both atoms' shortest: F–Rb 3.6 per nm² at 3.08 Å, O–Rb 7.1 per nm² at 3.28–3.34 Å, La–Rb 3.6 per nm² at 3.76 Å", "structure": {"cell_A": [[-2.011, 3.484, 0.0], [-6.034, -3.484, 0.0], [0.0, 0.0, 56.0]], "symbols": "Rb S S Ho Ho S S Rb Rb S S Ho Ho S S Rb Rb S S Ho Ho S S Rb O F La La O F O F La La O F O F La La O F O F La La O F O F La La O F O F La La O F", "substrate_atoms": 24, "positions_from_the_learned_potential_A": [[-4.05, -0.01, 6.55], [-6.03, -1.16, 8.62], [-2.02, -1.16, 8.6], [-2.0, 1.17, 10.07], [-4.04, -2.33, 10.11], [-4.01, 0.01, 11.58], [-0.02, -0.01, 11.58], [-4.02, 2.32, 13.9], [-6.03, -1.16, 13.9], [-6.03, 1.16, 16.23], [-2.01, 1.16, 16.23], [-2.01, 3.48, 17.7], [-4.02, -0.0, 17.7], [-4.02, 2.32, 19.16], [-6.03, -1.16, 19.16], [-2.01, 1.16, 21.5], [-6.03, 1.16, 21.5], [-4.03, -0.01, 23.78], [-2.01, 3.48, 23.76], [-6.06, -1.18, 25.29], [-4.01, 2.32, 25.29], [-2.01, 1.16, 26.78], [-6.05, 1.15, 26.71], [-4.09, -0.04, 28.78], [-1.64, 1.29, 49.45], [-5.62, 1.32, 49.44], [-3.48, 2.55, 48.75], [-5.79, -1.11, 48.52], [-7.68, 0.12, 47.76], [-3.63, 0.14, 47.73], [-5.68, -1.04, 46.14], [-3.66, 2.44, 46.16], [-7.56, 0.19, 45.4], [-3.8, 0.04, 45.16], [-5.69, 1.27, 44.42], [-1.66, 1.28, 44.42], [-3.69, 0.11, 42.76], [-7.72, 0.1, 42.76], [-5.57, 1.33, 42.02], [-1.82, 1.2, 41.78], [-3.71, 2.42, 41.05], [-5.71, -1.06, 41.05], [-1.7, 1.25, 39.38], [-5.73, 1.25, 39.39], [-3.59, 2.48, 38.65], [-5.87, -1.14, 38.41], [-7.76, 0.08, 37.68], [-3.72, 0.09, 37.67], [-5.75, -1.08, 36.01], [-3.75, 2.4, 36.02], [-7.65, 0.14, 35.3], [-3.87, 0.0, 35.07], [-5.77, 1.23, 34.32], [-1.73, 1.24, 34.23], [-3.74, 0.08, 32.66], [-7.83, 0.04, 32.63], [-5.67, 1.29, 31.99], [-1.93, 1.12, 31.61], [-3.83, 2.35, 30.91], [-5.77, -1.1, 30.94]], "relaxed_positions_A": [[-4.05, -0.01, 6.55], [-6.03, -1.16, 8.62], [-2.02, -1.16, 8.6], [-2.0, 1.17, 10.07], [-4.04, -2.33, 10.11], [-4.01, 0.01, 11.58], [-0.02, -0.01, 11.58], [-4.02, 2.32, 13.9], [-6.03, -1.16, 13.9], [-6.03, 1.16, 16.23], [-2.01, 1.16, 16.23], [-2.01, 3.48, 17.7], [-4.02, 0.0, 17.7], [-4.02, 2.32, 19.16], [-6.03, -1.16, 19.16], [-2.01, 1.16, 21.5], [-6.03, 1.16, 21.5], [-4.03, -0.01, 23.85], [-2.01, 3.48, 23.83], [-6.06, -1.18, 25.3], [-4.0, 2.33, 25.3], [-2.0, 1.16, 26.79], [-6.05, 1.14, 26.75], [-4.05, -0.03, 28.73], [-1.64, 1.3, 49.43], [-5.62, 1.33, 49.42], [-3.48, 2.56, 48.73], [-5.79, -1.09, 48.5], [-7.68, 0.14, 47.74], [-3.63, 0.15, 47.71], [-5.68, -1.03, 46.12], [-3.66, 2.46, 46.14], [-7.56, 0.2, 45.37], [-3.8, 0.05, 45.14], [-5.69, 1.29, 44.4], [-1.65, 1.29, 44.4], [-3.68, 0.12, 42.73], [-7.72, 0.12, 42.74], [-5.57, 1.34, 42.0], [-1.81, 1.21, 41.76], [-3.7, 2.43, 41.03], [-5.7, -1.05, 41.02], [-1.7, 1.27, 39.36], [-5.73, 1.26, 39.37], [-3.59, 2.49, 38.63], [-5.86, -1.13, 38.39], [-7.75, 0.09, 37.65], [-3.72, 0.1, 37.65], [-5.75, -1.07, 35.99], [-3.75, 2.41, 35.99], [-7.65, 0.15, 35.25], [-3.86, 0.02, 35.03], [-5.76, 1.24, 34.29], [-1.73, 1.25, 34.24], [-3.74, 0.09, 32.65], [-7.83, 0.05, 32.65], [-5.66, 1.3, 31.95], [-1.92, 1.14, 31.6], [-3.81, 2.37, 30.95], [-5.8, -1.1, 31.03]], "largest_force_eV_per_A": 0.017}, "notes_on_the_results": {"warnings": ["RbHoS₂'s bare levels, and so the dipole, are those of its partly filled plane, and may be far from a real surface's. So may the line-up, where the crystals hardly bond."]}, "run_times": ["structure search with the learned potential PET-MAD and D3 (60 atoms): 87 s on 16 vCPUs (AMD EPYC).", "r²SCAN+rVV10 potentials and edges of a bulk crystal in our DFT code, 2 runs (4 to 6 atoms): 4 to 5 s each on 16 vCPUs (AMD EPYC).", "HSE06 band edges of a bulk crystal in our DFT code (4 atoms): 28 s on 16 vCPUs (Intel Xeon).", "HSE06 band edges of a bulk crystal in our DFT code (6 atoms): 8 s on 16 vCPUs (AMD EPYC).", "r²SCAN+rVV10 relaxation of a slab in our DFT code, 3 runs (24 to 60 atoms): 29 to 175 s each on 16 vCPUs (AMD EPYC, Intel Xeon).", "r²SCAN+rVV10 single point of a slab in our DFT code, 3 runs (24 to 60 atoms): 15 to 72 s each on 16 vCPUs (AMD EPYC, Intel Xeon)."]}